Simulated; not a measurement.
{"material": "Fm-3m YN(100) on Cmcm SnSe(010)", "family": "junctions of semiconductors and insulators", "design": {"substrate": "SnSe Cmcm", "film": "YN", "fit": 1}, "method": "One abrupt interface between two stoichiometric slabs in vacuum, at 0 K, with the film strained to the substrate. Indices are on the axes of each space group's standard setting. Each crystal was relaxed beforehand in r²SCAN+rVV10 in VASP. The learned potential PET-MAD ranked its faces and endings, and with D3 chose the arrangement, and but for magnetic metals and some other magnets set the film's thinning and inner displacements and each slab's far face, which DFT holds as they are. r²SCAN+rVV10 in our DFT code (PAW, 480 eV, dipole correction) relaxed up to 6 Å on each side of the interface, and the same atoms of each slab alone, for up to three pairs of endings. The values are those of the pair with the highest work of separation less the cost of its two cuts, which is the potential's less what the bare slabs gain in DFT. Band edges are those of the unstrained bulk crystals in HSE06, plus any spin–orbit shift from r²SCAN in VASP, lined up by the atoms' potentials in each slab's middle, and followed to the interface along any field there.", "check_against_measurements": {"summary": "The valence offsets were compared with published measurements on 103 pairs, whatever face was measured, and the conduction offsets on 40, many of them derived from measured gaps. They were 0.91 and 0.93 eV off (root mean square). Half of the valence offsets were within 0.38 eV, but 19 missed by over 1 eV, and the worst by 3.9 eV. Sorted afterwards, those with a face that is said to be made neutral by a partly filled plane, or with a warning of a field, did no better than predicting no change, and those with a gap of over 6 eV were about 1.2 eV off. The work and the dipole are unchecked. About a fifth of the library was added after this comparison: most of its magnets, ordered alloys and semimetals, every crystal of over 24 atoms, and those with Pr, Nd or a noble gas.", "properties": {"valence offset": {"bar": "missed, with a mean error in a change of 0.92 eV, against a bar of 0.35 and 1.76 for predicting no change", "least_change_taken_as_resolved": "0.95 eV"}, "conduction offset": {"bar": "missed, with a mean error in a change of 0.70 eV, against a bar of 0.35 and 1.42 for predicting no change", "least_change_taken_as_resolved": "0.95 eV"}}}, "known_limit": "Our DFT code often warns that a k-mesh, which is shifted off Γ, lacks the crystal's symmetry. For 107 bulk crystals with that warning, the HSE06 gaps were within 0.1 eV of VASP's. Its effect on the slabs is untested.", "warnings": ["Nothing tests how far the two crystals would react in time, or whether this interface could be grown. Other faces, endings or oxygen contents can give very different values."], "substrate": {"formula": "SnSe", "space_group": "Cmcm", "lattice_lengths_A": [4.255, 11.738, 4.228], "face": "(010)", "cells_in_the_ending": 1, "outer_planes_before_relaxing": "SnSe, SnSe at 2.8 Å", "on_the_relaxed_bare_face": "each element's outermost atom lies at a depth of 0.0 Å for Sn and 0.2 Å for Se", "hse06_gap_eV": 0.49, "r2scan_rvv10_gap_without_spin_orbit_coupling_eV": 0.32, "spin_orbit_coupling_included": true, "bare_ionisation_energy_eV": 4.44, "bare_electron_affinity_eV": 3.96}, "film": {"formula": "YN", "space_group": "Fm-3m", "lattice_lengths_A": [4.887, 4.887, 4.887], "face": "(100)", "cells_in_the_ending": 1, "outer_planes_before_relaxing": "YN, YN at 2.4 Å", "on_the_relaxed_bare_face": "each element's outermost atom lies at a depth of 0.0 Å for Y and 0.1 Å for N", "note": "The lattice lengths are the unstrained crystal's, and the bare levels the strained film's.", "hse06_gap_eV": 1.06, "r2scan_rvv10_gap_without_spin_orbit_coupling_eV": 0.55, "spin_orbit_coupling_included": true, "bare_ionisation_energy_eV": 3.53, "bare_electron_affinity_eV": 2.47}, "fit": "8 cells of YN(100) on 5 of SnSe(010), with [010] along [10-2], in 90.0 Å² and 240 atoms; the film is strained by −2.6% and −3.3% in the plane and +1.4% along its normal", "values": {"valence_offset_eV": -0.14, "conduction_offset_eV": 0.44, "work_of_separation_J_per_m2": 0.67, "shortest_distance_across_A": 2.19, "interface_dipole_eV": -1.05, "alignment": "between types I and II, as the two valence edges are nearly level"}, "standard_errors": {}, "definitions": {"valence_offset_eV": "The film's valence edge less the substrate's.", "conduction_offset_eV": "The film's conduction edge less the substrate's.", "work_of_separation_J_per_m2": "The energy to part the interface into two relaxed slabs, with the film still strained.", "shortest_distance_across_A": "The shortest distance between an atom of the substrate and one of the film.", "interface_dipole_eV": "How far joining raises the film's levels against the substrate's, from where a common vacuum level puts them."}, "search": ["the learned potential PET-MAD, with D3's dispersion, relaxed 32 placings, and has a work of separation of 0.88 J/m² for this one", "SnSe ends, before relaxing and in one cell of its face, in SnSe, SnSe at 2.8 Å", "YN ends, before relaxing and in one cell of its face, in YN, YN at 2.4 Å"], "other_endings": [], "bonding": "shortest distance across 2.19 Å (N–Sn, the film's atom first); contacts within 1.17 times their covalent radii and 0.7 Å of both atoms' shortest: N–Sn 1.1 per nm² at 2.19 Å, Y–Se 4.4 per nm² at 3.23–3.33 Å, Y–Sn 6.7 per nm² at 3.33–3.79 Å", "structure": {"cell_A": [[-8.457, 4.255, 0.0], [-4.228, -8.51, 0.0], [0.0, 0.0, 60.48]], "symbols": "Sn Se Se Sn Sn Se Se Sn Sn Se Se Sn Sn Se Se Sn Sn Se Se Sn Sn Se Se Sn Sn Se Se Sn Sn Se Se Sn Sn Se Se Sn Sn Se Se Sn Sn Se Se Sn Sn Se Se Sn Sn Se Se Sn Sn Se Se Sn Sn Se Se Sn Sn Se Se Sn Sn Se Se Sn Sn Se Se Sn Sn Se Se Sn Sn Se Se Sn Y N Y N Y N Y N Y N Y N Y N Y N Y N Y N Y N Y N Y N Y N Y N Y N Y N Y N Y N Y N Y N Y N Y N Y N Y N Y N Y N Y N Y N Y N Y N Y N Y N Y N Y N Y N Y N Y N Y N Y N Y N Y N Y N Y N Y N Y N Y N Y N Y N Y N Y N Y N Y N Y N Y N Y N Y N Y N Y N Y N Y N Y N Y N Y N Y N Y N Y N Y N Y N Y N Y N Y N Y N Y N Y N Y N Y N Y N Y N Y N", "substrate_atoms": 80, "positions_from_the_learned_potential_A": [[-7.54, -4.42, 7.26], [-5.26, -2.2, 7.5], [-7.38, -4.33, 9.96], [-5.44, -2.32, 10.2], [-7.4, -2.13, 13.19], [-5.29, -4.26, 13.44], [-7.4, -2.13, 15.9], [-5.29, -4.26, 16.14], [-7.4, -4.26, 19.06], [-5.29, -2.13, 19.31], [-7.4, -4.26, 21.77], [-5.29, -2.13, 22.01], [-7.09, -2.11, 24.93], [-5.17, 0.0, 25.23], [-7.29, -2.13, 27.67], [-5.04, -4.34, 27.86], [-7.54, -0.17, 7.26], [-5.26, 2.06, 7.5], [-7.38, -0.08, 9.96], [-5.44, 1.94, 10.2], [-7.4, 2.13, 13.19], [-5.29, 0.0, 13.44], [-7.4, 2.13, 15.9], [-5.29, 0.0, 16.14], [-7.4, 0.0, 19.06], [-5.29, 2.13, 19.31], [-7.4, 0.0, 21.77], [-5.29, 2.13, 22.01], [-7.07, 2.15, 24.94], [-9.41, -4.25, 25.21], [-7.29, 2.12, 27.77], [-4.99, -0.03, 27.88], [-3.31, -4.42, 7.26], [-9.49, 2.06, 7.5], [-3.16, -4.33, 9.96], [-1.21, -2.32, 10.2], [-3.17, -2.13, 13.19], [-9.51, 0.0, 13.44], [-3.17, -2.13, 15.9], [-9.51, 0.0, 16.14], [-3.17, -4.26, 19.06], [-1.06, -2.13, 19.31], [-3.17, -4.26, 21.77], [-1.06, -2.13, 22.01], [-2.81, -2.13, 24.94], [-0.93, -0.01, 25.12], [-3.05, -2.14, 27.76], [-9.22, 0.03, 27.88], [-3.31, -0.17, 7.26], [-5.26, -6.45, 7.5], [-3.16, -0.08, 9.96], [-5.44, -6.57, 10.2], [-7.4, -6.38, 13.19], [-1.06, 0.0, 13.44], [-7.4, -6.38, 15.9], [-1.06, 0.0, 16.14], [-3.17, 0.0, 19.06], [-5.29, -6.38, 19.31], [-3.17, 0.0, 21.77], [-5.29, -6.38, 22.01], [-7.06, -6.43, 24.93], [-5.17, -4.27, 25.23], [-7.29, -6.39, 27.74], [-0.85, -0.03, 27.87], [-11.76, -4.42, 7.26], [-9.49, -2.2, 7.5], [-11.61, -4.33, 9.96], [-9.67, -2.32, 10.2], [-3.17, -6.38, 13.19], [-9.51, -4.26, 13.44], [-3.17, -6.38, 15.9], [-9.51, -4.26, 16.14], [-11.63, -4.26, 19.06], [-9.51, -2.13, 19.31], [-11.63, -4.26, 21.77], [-9.51, -2.13, 22.01], [-11.33, -2.13, 24.93], [-9.4, -0.0, 25.22], [-11.51, -2.15, 27.76], [-9.31, -4.23, 27.85], [-8.34, 0.85, 53.22], [-7.28, 2.98, 53.17], [-9.39, -1.28, 50.8], [-8.34, 0.85, 50.81], [-8.34, 0.85, 48.31], [-6.22, -0.21, 48.31], [-7.28, 2.98, 45.83], [-8.34, 0.85, 45.83], [-8.34, 0.85, 43.36], [-2.0, -2.34, 43.36], [-9.4, -1.28, 40.88], [-8.34, 0.85, 40.88], [-8.34, 0.85, 38.4], [-6.22, -0.21, 38.4], [-9.4, -1.28, 35.93], [-8.34, 0.85, 35.93], [-8.34, 0.86, 33.42], [-2.0, -2.34, 33.43], [-9.4, -1.29, 30.99], [-8.35, 0.85, 31.1], [-4.11, -1.28, 53.22], [-3.05, 0.85, 53.17], [-5.17, -3.4, 50.8], [-4.11, -1.28, 50.81], [-4.11, -1.28, 48.31], [-2.0, -2.34, 48.31], [-3.05, 0.85, 45.83], [-4.11, -1.28, 45.83], [-4.11, -1.28, 43.36], [-6.22, -0.21, 43.36], [-5.17, -3.4, 40.88], [-4.11, -1.28, 40.88], [-4.11, -1.28, 38.4], [-2.0, -2.34, 38.4], [-5.17, -3.4, 35.93], [-4.11, -1.28, 35.93], [-4.1, -1.27, 33.43], [-6.23, -0.21, 33.44], [-5.17, -3.39, 31.01], [-4.12, -1.27, 31.11], [-5.17, 1.91, 53.22], [-8.34, -4.47, 53.17], [-6.22, -0.21, 50.8], [-5.17, 1.92, 50.81], [-5.17, 1.92, 48.31], [-3.05, 0.85, 48.31], [-8.34, -4.47, 45.83], [-5.17, 1.92, 45.83], [-5.17, 1.92, 43.36], [-7.28, 2.98, 43.36], [-6.22, -0.21, 40.88], [-5.17, 1.92, 40.88], [-5.17, 1.92, 38.4], [-3.05, 0.85, 38.4], [-6.22, -0.21, 35.93], [-5.17, 1.92, 35.93], [-5.17, 1.91, 33.43], [-7.29, 2.98, 33.43], [-6.23, -0.22, 30.99], [-5.16, 1.92, 31.1], [-10.45, -3.41, 53.22], [-9.4, -1.28, 53.17], [-7.28, 2.98, 50.8], [-10.45, -3.4, 50.81], [-10.45, -3.4, 48.31], [-8.34, -4.47, 48.31], [-9.4, -1.28, 45.83], [-10.45, -3.4, 45.83], [-10.45, -3.4, 43.36], [-4.11, -6.59, 43.36], [-7.28, 2.98, 40.88], [-10.45, -3.4, 40.88], [-10.45, -3.4, 38.4], [-8.34, -4.47, 38.4], [-7.28, 2.98, 35.93], [-10.45, -3.4, 35.93], [-10.46, -3.41, 33.43], [-4.11, -6.6, 33.43], [-7.26, 2.96, 30.93], [-10.45, -3.41, 31.11], [-0.94, -0.21, 53.22], [-4.11, -6.6, 53.17], [-2.0, -2.34, 50.8], [-0.94, -0.21, 50.81], [-0.94, -0.21, 48.31], [-7.28, 2.98, 48.31], [-4.11, -6.59, 45.83], [-0.94, -0.21, 45.83], [-0.94, -0.21, 43.36], [-3.05, 0.85, 43.36], [-2.0, -2.34, 40.88], [-0.94, -0.21, 40.88], [-0.94, -0.21, 38.4], [-7.28, 2.98, 38.4], [-2.0, -2.34, 35.93], [-0.94, -0.21, 35.93], [-0.94, -0.22, 33.41], [-3.05, 0.85, 33.42], [-2.01, -2.35, 30.92], [-0.94, -0.22, 31.03], [-6.22, -5.53, 53.22], [-5.17, -3.41, 53.17], [-3.05, 0.85, 50.8], [-6.23, -5.53, 50.81], [-6.22, -5.53, 48.31], [-4.11, -6.59, 48.31], [-5.17, -3.4, 45.83], [-6.22, -5.53, 45.83], [-6.22, -5.53, 43.36], [-8.34, -4.47, 43.36], [-3.05, 0.85, 40.88], [-6.22, -5.53, 40.88], [-6.22, -5.53, 38.4], [-4.11, -6.59, 38.4], [-3.05, 0.85, 35.93], [-6.22, -5.53, 35.93], [-6.22, -5.54, 33.43], [-8.34, -4.47, 33.44], [-3.06, 0.87, 30.95], [-6.21, -5.53, 31.12], [-7.28, -2.34, 53.22], [-6.23, -0.22, 53.17], [-8.34, -4.47, 50.8], [-7.28, -2.34, 50.81], [-7.28, -2.34, 48.31], [-5.17, -3.4, 48.31], [-6.22, -0.21, 45.83], [-7.28, -2.34, 45.83], [-7.28, -2.34, 43.36], [-9.4, -1.28, 43.36], [-8.34, -4.47, 40.88], [-7.28, -2.34, 40.88], [-7.28, -2.34, 38.4], [-5.17, -3.4, 38.4], [-8.34, -4.47, 35.93], [-7.28, -2.34, 35.93], [-7.28, -2.34, 33.45], [-9.4, -1.27, 33.44], [-8.33, -4.47, 31.01], [-7.29, -2.34, 31.14], [-3.05, -4.47, 53.22], [-2.0, -2.34, 53.17], [-4.11, -6.6, 50.8], [-3.05, -4.47, 50.81], [-3.05, -4.47, 48.31], [-9.4, -1.28, 48.31], [-2.0, -2.34, 45.83], [-3.05, -4.47, 45.83], [-3.05, -4.47, 43.36], [-5.17, -3.4, 43.36], [-4.11, -6.59, 40.88], [-3.05, -4.47, 40.88], [-3.05, -4.47, 38.4], [-9.4, -1.28, 38.4], [-4.11, -6.59, 35.93], [-3.05, -4.47, 35.93], [-3.05, -4.47, 33.43], [-5.17, -3.4, 33.45], [-4.1, -6.58, 30.94], [-3.06, -4.46, 31.1]], "relaxed_positions_A": [[-7.54, -4.42, 7.26], [-5.26, -2.2, 7.5], [-7.38, -4.33, 9.96], [-5.44, -2.32, 10.2], [-7.4, -2.13, 13.19], [-5.29, -4.26, 13.44], [-7.4, -2.13, 15.9], [-5.29, -4.26, 16.14], [-7.4, -4.26, 19.06], [-5.29, -2.13, 19.31], [-7.4, -4.26, 21.77], [-5.29, -2.13, 22.01], [-7.22, -2.11, 24.96], [-5.23, -0.05, 25.2], [-7.36, -2.16, 27.69], [-5.12, -4.37, 27.85], [-7.54, -0.17, 7.26], [-5.26, 2.06, 7.5], [-7.38, -0.08, 9.96], [-5.44, 1.94, 10.2], [-7.4, 2.13, 13.19], [-5.29, 0.0, 13.44], [-7.4, 2.13, 15.9], [-5.29, 0.0, 16.14], [-7.4, 0.0, 19.06], [-5.29, 2.13, 19.31], [-7.4, 0.0, 21.77], [-5.29, 2.13, 22.01], [-7.3, 2.19, 25.03], [-9.51, -4.27, 25.18], [-7.32, 2.08, 27.82], [-5.06, -0.04, 27.87], [-3.31, -4.42, 7.26], [-9.49, 2.06, 7.5], [-3.16, -4.33, 9.96], [-1.21, -2.32, 10.2], [-3.17, -2.13, 13.19], [-9.51, 0.0, 13.44], [-3.17, -2.13, 15.9], [-9.51, 0.0, 16.14], [-3.17, -4.26, 19.06], [-1.06, -2.13, 19.31], [-3.17, -4.26, 21.77], [-1.06, -2.13, 22.01], [-2.91, -2.08, 25.01], [-0.98, -0.04, 24.98], [-3.12, -2.18, 27.8], [-9.3, 0.02, 27.86], [-3.31, -0.17, 7.26], [-5.26, -6.45, 7.5], [-3.16, -0.08, 9.96], [-5.44, -6.57, 10.2], [-7.4, -6.38, 13.19], [-1.06, 0.0, 13.44], [-7.4, -6.38, 15.9], [-1.06, 0.0, 16.14], [-3.17, 0.0, 19.06], [-5.29, -6.38, 19.31], [-3.17, 0.0, 21.77], [-5.29, -6.38, 22.01], [-7.14, -6.51, 25.03], [-5.27, -4.33, 25.2], [-7.36, -6.43, 27.82], [-0.95, -0.1, 28.34], [-11.76, -4.42, 7.26], [-9.49, -2.2, 7.5], [-11.61, -4.33, 9.96], [-9.67, -2.32, 10.2], [-3.17, -6.38, 13.19], [-9.51, -4.26, 13.44], [-3.17, -6.38, 15.9], [-9.51, -4.26, 16.14], [-11.63, -4.26, 19.06], [-9.51, -2.13, 19.31], [-11.63, -4.26, 21.77], [-9.51, -2.13, 22.01], [-11.52, -2.22, 25.04], [-9.45, -0.02, 25.19], [-11.57, -2.16, 27.84], [-9.41, -4.22, 27.84], [-8.35, 0.88, 53.22], [-7.29, 3.01, 53.17], [-9.4, -1.24, 50.8], [-8.35, 0.89, 50.81], [-8.35, 0.89, 48.31], [-6.23, -0.18, 48.31], [-7.29, 3.01, 45.84], [-8.35, 0.89, 45.84], [-8.35, 0.89, 43.36], [-2.01, -2.31, 43.36], [-9.41, -1.24, 40.88], [-8.35, 0.89, 40.88], [-8.35, 0.89, 38.4], [-6.23, -0.18, 38.4], [-9.41, -1.24, 35.93], [-8.35, 0.89, 35.93], [-8.36, 0.89, 33.42], [-2.0, -2.28, 33.4], [-9.4, -1.26, 31.0], [-8.36, 0.89, 31.09], [-4.12, -1.24, 53.22], [-3.06, 0.88, 53.17], [-5.18, -3.37, 50.8], [-4.12, -1.24, 50.81], [-4.12, -1.24, 48.31], [-2.01, -2.31, 48.31], [-3.06, 0.89, 45.84], [-4.12, -1.24, 45.84], [-4.12, -1.24, 43.36], [-6.23, -0.18, 43.36], [-5.18, -3.37, 40.88], [-4.12, -1.24, 40.88], [-4.12, -1.24, 38.4], [-2.01, -2.31, 38.4], [-5.18, -3.37, 35.93], [-4.12, -1.24, 35.93], [-4.12, -1.23, 33.43], [-6.24, -0.17, 33.45], [-5.2, -3.35, 31.02], [-4.12, -1.22, 31.11], [-5.18, 1.95, 53.22], [-8.35, -4.44, 53.17], [-6.23, -0.18, 50.8], [-5.18, 1.95, 50.81], [-5.18, 1.95, 48.31], [-3.06, 0.89, 48.31], [-8.35, -4.43, 45.84], [-5.18, 1.95, 45.84], [-5.18, 1.95, 43.36], [-7.29, 3.01, 43.36], [-6.23, -0.18, 40.88], [-5.18, 1.95, 40.88], [-5.18, 1.95, 38.4], [-3.06, 0.89, 38.4], [-6.23, -0.18, 35.93], [-5.18, 1.95, 35.93], [-5.18, 1.95, 33.44], [-7.32, 3.02, 33.4], [-6.25, -0.19, 31.0], [-5.18, 1.95, 31.09], [-10.46, -3.37, 53.22], [-9.41, -1.24, 53.17], [-7.29, 3.01, 50.8], [-10.46, -3.37, 50.81], [-10.46, -3.37, 48.31], [-8.35, -4.43, 48.31], [-9.41, -1.24, 45.84], [-10.46, -3.37, 45.84], [-10.46, -3.37, 43.36], [-4.12, -6.56, 43.36], [-7.29, 3.01, 40.88], [-10.46, -3.37, 40.88], [-10.46, -3.37, 38.4], [-8.35, -4.43, 38.4], [-7.29, 3.01, 35.93], [-10.46, -3.37, 35.93], [-10.47, -3.37, 33.43], [-4.13, -6.58, 33.4], [-7.24, 2.98, 30.92], [-10.46, -3.38, 31.1], [-0.95, -0.18, 53.22], [-4.12, -6.56, 53.17], [-2.0, -2.31, 50.8], [-0.95, -0.18, 50.81], [-0.95, -0.18, 48.31], [-7.29, 3.01, 48.31], [-4.12, -6.56, 45.84], [-0.95, -0.18, 45.84], [-0.95, -0.18, 43.36], [-3.06, 0.89, 43.36], [-2.01, -2.31, 40.88], [-0.95, -0.18, 40.88], [-0.95, -0.18, 38.4], [-7.29, 3.01, 38.4], [-2.01, -2.31, 35.93], [-0.95, -0.18, 35.93], [-0.95, -0.18, 33.5], [-3.04, 0.88, 33.4], [-2.05, -2.35, 30.91], [-0.95, -0.17, 30.54], [-6.23, -5.5, 53.22], [-5.18, -3.37, 53.17], [-3.06, 0.89, 50.8], [-6.24, -5.5, 50.81], [-6.23, -5.5, 48.31], [-4.12, -6.56, 48.31], [-5.18, -3.37, 45.84], [-6.23, -5.5, 45.84], [-6.23, -5.5, 43.36], [-8.35, -4.43, 43.36], [-3.06, 0.89, 40.88], [-6.23, -5.5, 40.88], [-6.23, -5.5, 38.4], [-4.12, -6.56, 38.4], [-3.06, 0.89, 35.93], [-6.23, -5.5, 35.93], [-6.23, -5.5, 33.44], [-8.35, -4.44, 33.45], [-3.11, 0.93, 30.95], [-6.22, -5.49, 31.12], [-7.29, -2.31, 53.22], [-6.24, -0.18, 53.17], [-8.35, -4.43, 50.8], [-7.29, -2.31, 50.81], [-7.29, -2.31, 48.31], [-5.18, -3.37, 48.31], [-6.23, -0.18, 45.84], [-7.29, -2.31, 45.84], [-7.29, -2.31, 43.36], [-9.41, -1.24, 43.36], [-8.35, -4.43, 40.88], [-7.29, -2.31, 40.88], [-7.29, -2.31, 38.4], [-5.18, -3.37, 38.4], [-8.35, -4.43, 35.93], [-7.29, -2.31, 35.93], [-7.3, -2.3, 33.47], [-9.42, -1.24, 33.44], [-8.33, -4.42, 31.02], [-7.3, -2.31, 31.14], [-3.06, -4.44, 53.22], [-2.01, -2.31, 53.17], [-4.12, -6.56, 50.8], [-3.06, -4.43, 50.81], [-3.06, -4.43, 48.31], [-9.41, -1.24, 48.31], [-2.01, -2.31, 45.84], [-3.06, -4.43, 45.84], [-3.06, -4.43, 43.36], [-5.18, -3.37, 43.36], [-4.12, -6.56, 40.88], [-3.06, -4.43, 40.88], [-3.06, -4.43, 38.4], [-9.41, -1.24, 38.4], [-4.12, -6.56, 35.93], [-3.06, -4.43, 35.93], [-3.06, -4.43, 33.44], [-5.17, -3.37, 33.45], [-4.09, -6.5, 30.94], [-3.07, -4.42, 31.09]], "largest_force_eV_per_A": 0.031}, "notes_on_the_results": {"warnings": ["In the slab of YN, the elements' potentials have shifted from the bulk's by amounts that differ by 0.25 eV, and their mean places its edges."]}, "run_times": ["structure search with the learned potential PET-MAD and D3 (240 atoms): 350 s on 16 vCPUs (AMD EPYC).", "r²SCAN+rVV10 potentials and edges of a bulk crystal in our DFT code, 2 runs (2 to 4 atoms): 4 to 6 s each on 16 vCPUs (AMD EPYC).", "HSE06 band edges of a bulk crystal in our DFT code, 2 runs (2 to 4 atoms): 5 to 9 s each on 16 vCPUs (AMD EPYC).", "r²SCAN+rVV10 relaxation of a slab in our DFT code, 3 runs (80 to 240 atoms): 93 to 1,943 s each on 16 vCPUs (AMD EPYC, Intel Xeon).", "r²SCAN+rVV10 single point of a slab in our DFT code, 3 runs (80 to 240 atoms): 61 to 396 s each on 16 vCPUs (Intel Xeon)."]}